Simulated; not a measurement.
{"property": "nucleation of a metal on a surface: a small cluster, flat against heaped", "metal": "Cu", "atoms": 3, "substrate": "bare cubic TaN(100), distorted", "series": ["Cu clusters on bare cubic TaN(100), distorted, by the number of atoms", "Clusters of 3 atoms on bare cubic TaN(100), distorted, by the metal", "Clusters of 3 Cu atoms, by the substrate"], "slab": "The slab was cut from the bulk crystal, with 3 atomic layers. The lowest is held at the bulk's places. Its cell has 96 atoms. Real cubic TaN has vacancies. This perfect, thin slab distorts, which in r²SCAN+rVV10 lifts one top N in four and lowers the energy by about 0.17 eV for each top Ta. That pattern is this cell's, not a measured one, and another functional or an adsorbate can change it. ", "method": "Plane-wave PAW DFT, with a dipole correction, a 3×3 k-mesh and 0.15 eV of Gaussian smearing, from which the energies are extrapolated to none. PBEsol (cutoff 510 eV) chose the structures. r²SCAN+rVV10 (510 eV) and RPBE (510 eV) relaxed those again wherever they give a value, with no wider search. All are on r²SCAN+rVV10's lattice. In the DFT code each final energy had a search for lower electronic states with collinear spins, which doesn't try every magnetic order. There is no spin–orbit, zero-point or thermal term, and no vibrations were calculated. The free atom is in each method's lowest state, which needn't be the real atom's.", "search": "The learned potentials PET-MAD-S v1.6.0 and PET-OMat-S v1.0.0 (with D3) and a third one relaxed 390 random, grown and altered starts, and any that split or came within 4.3 Å of its periodic image was dropped. PBEsol at 450 eV on a 2×2 k-mesh shifted off Γ began to relax 18 of their low structures, and went on with 8, of which 2 had the full settings. A potential also chose some of the relaxations' steps, but every structure here ends on DFT's own forces (at most 0.06 eV/Å, or 0.08 in the other relaxed methods). In r²SCAN+rVV10 and RPBE the lone adatom is a lower one, at another site or spin than the one that is printed, from a separate search for its diffusion in the same cell. The clusters had no such search, so that is left out of the agreement on the binding's sign.", "definitions": "A cluster is heaped if an atom sits on top of others, or stands over 1.2 Å above one and clearly further from the slab, so an upright one counts. Any other is called flat, and can be tilted, puckered or even three-dimensional. Either may be a saddle. One under which a bond of the slab has parted counts apart, as reacted. Reactions, alloying and defects weren't searched for. But for their difference, the energies are of the lower of flat and heaped, and a positive binding is a gain.", "known_errors": "This method missed our own marks against measurements. In r²SCAN+rVV10, dimers' binding on metals had a median error of 47% (0.09 eV; always guessing the measured median gives 34%), too strong in 6 of 14, with the right sign in 10 of 11 changes over 0.1 eV. Lone atoms' binding, nearly all on metals, had a median error of 26% (0.53 eV; always guessing the measured median gives 15%), too strong in 21 of 26, with the right sign in 48 of 62 changes over 0.1 eV. Whether the flat cluster of six is the lower gave the observed wetting in 50 of 59 pairs, and wrongly said 'wets' in 9 and 'does not wet' in 0, while guessing that metals alone are wetted gets 50. No nitride, silica or passivated face was among these. A search of twice the effort from another seed, on 25 random pairs of this sort, ended over 0.1 eV lower for 8 of 129 structures and as much higher for 1 (by at most 1.2 eV, or 11% of that one's binding against free atoms). It found 6 forms that the first hadn't, and missed 3. With a denser mesh (and a metal one layer thicker) or a wider sheet, the binding per atom of 12 clusters of four against free atoms moved by at most 0.09 eV (2%). Heaped less flat moved by at most 0.11 eV (10% of its mean size), but for one case whose new search missed the lowest heap, by 2.0 eV.", "doubts": ["Some of these results are doubtful; see the notes after them."], "energies_eV": {"heaped less flat, for the whole cluster (positive if flat is lower)": {"PBEsol": 0.55, "r²SCAN+rVV10": 0.52, "RPBE": 0.28}, "binding per atom, against lone adatoms": {"PBEsol": 0.63, "r²SCAN+rVV10": 0.57, "RPBE": 0.33}, "binding of the last atom, against a lone adatom": {"PBEsol": 0.94, "r²SCAN+rVV10": 0.84, "RPBE": 0.62}, "energy per atom over the bulk metal": {"PBEsol": 1.05, "r²SCAN+rVV10": 1.11, "RPBE": 0.94}, "binding per atom, against free atoms": {"PBEsol": 3.02, "r²SCAN+rVV10": 3.02, "RPBE": 2.09}}, "agreement_on_the_sign": {"heaped less flat, for the whole cluster (positive if flat is lower)": "all 3 methods agree"}, "structures_in_PBEsol": {"surface_cell_ang": [[12.41, 0.0], [0.0, 12.41]], "flat": {"shape": "a line", "raised_atoms": 0, "distances_between_neighbours_ang": [2.37, 2.37], "each_atom's_nearest_in_the_slab_ang": ["N 1.99", "N 2.02", "N 2.03"], "heights_over_the_clean_slab's_highest_atom_but_H_ang": [1.57, 1.55, 1.56], "largest_move_of_a_slab_atom_but_H_ang": 0.2, "bader_charge_e": -0.27, "atoms'_Hirshfeld_moments_muB": [0.0, 0.0, 0.0], "moment_of_the_cell_muB": 0.0, "work_function_eV": 3.89, "binding_within_the_cluster_lifted_off_and_frozen_eV": 3.66, "binding_of_that_frozen_cluster_to_the_slab_eV": 5.41, "distance_to_its_periodic_image_ang": 7.7, "atoms_from_its_middle_ang": ["Cu 0.03 0.00 0.01", "Cu -0.02 -2.37 -0.01", "Cu -0.02 2.37 0.00"], "nearest_slab_atoms_ang": ["N -0.05 0.00 -1.98", "N -0.01 -3.19 -1.85", "N -0.01 3.20 -1.85", "Ta -1.69 1.60 -1.89", "Ta -1.69 -1.58 -1.89", "Ta 1.66 -1.46 -1.88", "Ta 1.66 1.47 -1.88"]}, "heaped": {"shape": "planar", "raised_atoms": 1, "distances_between_neighbours_ang": [2.27, 2.28, 2.48], "each_atom's_nearest_in_the_slab_ang": ["N 1.88", "N 1.88", "Ta 3.95"], "heights_over_the_clean_slab's_highest_atom_but_H_ang": [1.49, 1.49, 3.36], "largest_move_of_a_slab_atom_but_H_ang": 0.15, "bader_charge_e": -0.09, "atoms'_Hirshfeld_moments_muB": [0.0, 0.0, 0.0], "moment_of_the_cell_muB": 0.0, "work_function_eV": 3.61, "binding_within_the_cluster_lifted_off_and_frozen_eV": 4.14, "binding_of_that_frozen_cluster_to_the_slab_eV": 4.38, "distance_to_its_periodic_image_ang": 9.9, "atoms_from_its_middle_ang": ["Cu -0.15 1.24 -0.62", "Cu -0.10 -1.24 -0.62", "Cu 0.26 0.00 1.25"], "nearest_slab_atoms_ang": ["N -0.17 -1.62 -2.47", "N -0.13 1.57 -2.48", "Ta 1.59 -0.09 -2.47", "Ta -1.87 0.05 -2.47", "Ta -1.81 3.03 -2.46", "Ta 1.52 -3.08 -2.46", "Ta 1.50 3.17 -2.47", "Ta -1.79 -3.23 -2.48"]}}, "lone_adatom": {"binding_against_the_free_atom_eV": {"PBEsol": 2.39, "r²SCAN+rVV10": 2.46, "RPBE": 1.77}, "in_PBEsol": {"each_atom's_nearest_in_the_slab_ang": ["N 2.64, Ta 2.65, Ta 2.66, N 2.70"], "heights_over_the_clean_slab's_highest_atom_but_H_ang": [1.79], "largest_move_of_a_slab_atom_but_H_ang": 0.13, "bader_charge_e": -0.27, "atoms'_Hirshfeld_moments_muB": [0.0], "moment_of_the_cell_muB": 0.0, "work_function_eV": 3.57}}, "free_atom's_unpaired_electrons": {"PBEsol": 1.0, "r²SCAN+rVV10": 1.0, "RPBE": 1.0}, "bulk_metal_cohesive_energy_eV": {"PBEsol": 4.08, "r²SCAN+rVV10": 4.14, "RPBE": 3.04}, "clean_slab_in_PBEsol": {"work_function_eV": 3.39}, "other_runs": "Those of the lone adatom, the clean slab and the other references are in this pair's record of two atoms, and each smaller cluster's in its own.", "notes_on_the_results": {"doubts": ["The clean slab is magnetic in r²SCAN+rVV10, which may be an artefact, and the energies there include whatever of that magnetism the metal quenches."]}, "run_times": ["relaxations with a learned potential, and not DFT, 4 runs (99 atoms): 1 to 16 s each on one shared H100.", "search for a cluster's structures on the learned potential PET-MAD-S v1.6.0 (99 atoms): 478 s on 8 vCPUs (AMD EPYC).", "search for a cluster's structures on the learned potential PET-OMat-S v1.0.0 (99 atoms): 267 s on 8 vCPUs (AMD EPYC).", "PBEsol points of a first look at a cluster, in the DFT code, 9 runs (99 atoms): 109 to 158 s each on 8 vCPUs (AMD EPYC).", "PBEsol points of a first look at a cluster (first steps chosen on PET-MAD-S v1.6.0, corrected to them), in the DFT code, 4 runs (99 atoms): 132 to 178 s each on 8 vCPUs (AMD EPYC).", "PBEsol points of a first look at a cluster (first steps chosen on PET-OMat-S v1.0.0, corrected to them), in the DFT code, 5 runs (99 atoms): 116 to 176 s each on 8 vCPUs (AMD EPYC).", "PBEsol points that relax a cluster (first steps chosen on PET-OMat-S v1.0.0, corrected to them), in the DFT code, 2 runs (99 atoms): 169 to 214 s each on 8 vCPUs (AMD EPYC).", "PBEsol points that relax a cluster, in the DFT code, 3 runs (99 atoms): 142 to 222 s each on 8 vCPUs (AMD EPYC).", "PBEsol points that relax a cluster (first steps chosen on PET-MAD-S v1.6.0, corrected to them), in the DFT code (99 atoms): 348 s on 8 vCPUs (AMD EPYC).", "PBEsol points that relax a cluster, with the search for lower states (first steps chosen on PET-OMat-S v1.0.0, corrected to them), in the DFT code, 2 runs (99 atoms): 668 to 684 s each on 32 vCPUs (AMD EPYC, Intel Xeon).", "r²SCAN+rVV10 points that relax a cluster, with the search for lower states (first steps chosen on PET-OMat-S v1.0.0, corrected to them), in the DFT code, 2 runs (99 atoms): 3,741 to 3,979 s each on 32 vCPUs (AMD EPYC, Intel Xeon).", "RPBE points that relax a cluster, with the search for lower states (first steps chosen on PET-OMat-S v1.0.0, corrected to them), in the DFT code, 2 runs (99 atoms): 1,311 to 3,192 s each on 32 vCPUs (AMD EPYC, Intel Xeon).", "PBEsol single points of a cluster lifted off its slab, with the search for lower states, in the DFT code, 2 runs (3 atoms): 20 to 25 s each on 8 vCPUs (AMD EPYC)."]}